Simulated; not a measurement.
{"formula": "Ba5Ag3", "space_group": "I4/mcm", "property": "magnetic ground state among collinear orders", "method": {"name": "r²SCAN", "program": "dft", "known_error": "On metals with no moment on V to Ni or in an f shell in our tests, it told rightly whether a magnet has a net moment or is an antiferromagnet in 4 of 7, gave moments to 7 of 18 that have no magnetic order, and made weak magnets' moments several times too large. Its competing phases and elements may have used any of our builds. Put on one zero, their energies agreed within 0.13 meV per atom in nine of ten, but about one magnetic run in fifty ended in another state."}, "notes": ["The moments are spins alone, and a site's is that within a sphere whose radius is about 0.4 of its atom's shortest bond.", "A label such as Ba1 counts that element's sites, in the structure's order.", "The polarisation is averaged over about 0.1 eV."], "caution": "Some of these results are doubtful; see the notes after them.", "structure": {"cell": {"a": 8.849, "c": 16.897}, "sites": [["Ba", "4c", 0, 0, 0], ["Ba", "16l", 0.1717, 0.6717, 0.1424], ["Ag", "4a", 0, 0, 0.25], ["Ag", "8h", 0.3845, 0.8845, 0]], "relaxed_in": "r²SCAN", "starting_structure": "a guess, made by putting other elements into another crystal's structure, and relaxing or resizing it with learned potentials"}, "values": {"magnetic_order": "ferromagnetic", "kind_of_order_is_decided_in_this_method": false, "net_moment_μB_per_formula_unit": 0.34, "magnetisation_T": 0.012, "site_moments_μB": {"Ba1": -0.04}, "spin_polarisation_at_fermi_level_percent": 10, "list_of_orders": [{"order": "parallel spins", "energy_meV_per_magnetic_atom": -17.5}, {"order": "no moments", "energy_meV_per_magnetic_atom": 0}]}, "ground_state": {"method": "r²SCAN", "program": "dft", "energy_above_hull_meV_per_atom": 18}, "notes_on_the_results": {"notes": ["By their coarse meshes of k-points, the list's energies can be several meV off.", "The magnetic order is undecided, since a rougher run with opposed spins, which are slight within the atomic spheres, ended near or below parallel spins and wasn't followed up. The values are for the lowest of the other states. DFT often gives a metal weak moments that the real one lacks, so this one's may not be real.", "No state is clearly lower than this one, of those found from eight collinear starts. The list's distances and energies, per magnetic atom, are from rougher runs with fewer k-points, on the structure relaxed from parallel spins. With the two compared states relaxed and with the full k-points, the best other state lies 15.0 meV per magnetic atom higher. Most of the moment lies outside the spheres of the atoms that count as magnetic, so these energies aren't couplings between those atoms' spins. One rougher run, whose opposed spins are slight within the atomic spheres, ended 1.2 meV per magnetic atom below parallel spins, and isn't counted among the other states. So parallel spins may lead by less or not at all. The atoms that count as magnetic here are 1/3 of the Ag."]}}